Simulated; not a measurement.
{"reaction": "Ru(cymene)(chd) + CH3 → Ru(cyclo[C(CH(CH2)(CH3))CHCHC(CH3)CHCH])(chd) + CH4", "what": "Abstraction in the gas: CH3 takes H from C.", "abbreviations": {"cymene": "p-cymene, C10H14", "chd": "1,3-cyclohexadiene, C6H8"}, "about": "One reaction of two uncharged molecules in the gas. The first is a precursor for atomic layer or chemical vapour deposition, a fragment of one or the product of its earlier exchanges, and the other a co-reactant, etchant, by-product or radical that it may meet. Such reactions run where doses overlap, and are only analogues of those on a surface. The reaction was listed by rule, so the same pair may react faster in another way, and its molecules may never have been made. Each is taken as a monomer, though some, such as BH3 and many of Al's, dimerise. Formulas show which atoms are joined, and no multiple bonds.", "method": {"program": "PySCF 2.15.1, in Gaussian basis sets with density fitting. Elements beyond Kr have scalar-relativistic core potentials, and lighter ones no relativity.", "search": "The learned potential OrbMol-v2 searched each molecule's shapes, conformers and spins. It sought the path from random guesses with the bonds half made, and by drawing the free molecules together, and followed each saddle down on both sides. Isomers of one complex are taken to interconvert freely.", "structures": "The lowest few forms of each molecule and the lowest path's saddles were relaxed in ωB97X-D3(BJ), in def2-TZVP with def2-SVP on C and H. So were that path's intermediates, and the reactants' complex and the deepest one where the potential binds them by over 34 kJ/mol, in one whole spin. That functional also gave the harmonic vibrations (by finite differences), the dipoles, the Mayer bond orders and the Hirshfeld charges, whose free atoms are spherical, spin-restricted Hartree–Fock ones.", "energies": "Single points on those structures in def2-TZVPD, with no counterpoise correction. ωB97M-V is the main method, and each molecule has the spin that is lowest in it. Open shells are unrestricted, and so is a singlet saddle, pair's complex or molecule with a partly filled d shell, where ωB97X-D3(BJ) finds that lower. Those states were tested for stability only in that functional, from which the others start. The d⁰ molecules of Cr, Ru and Os were tested too, unless a doubt says otherwise, but are taken as open shells only where all four functionals prefer that by 8 kJ/mol or more, since exact exchange favours it. Other singlet molecules are restricted and untested. r²SCAN has no exact exchange, and usually puts barriers too low. Spin–orbit coupling is left out, but for the levels of free O, OH and halogen atoms, which are from separate first-order PBE0 runs in our DFT code.", "thermal_terms": "Ideal gases at 1 bar, of rigid rotors with unscaled harmonic vibrations, each in one conformer. The entropy of modes under about 100 cm⁻¹ is damped by Grimme's formula. All the methods share these terms.", "rates": "Transition-state theory from the free reactants over each saddle, with Eckart's tunnelling. That is in series with their meeting, as hard spheres 5 Å across, and with the products' parting, by detailed balance with such a meeting (or for a single product, with its falling apart at kT/h). They're forward rates, in the limit of high pressure, with any complex in a steady state. An error of 10 kJ/mol changes one eightfold at 300 °C. The shared entropies' error can be tenfold too, and isn't in the spread."}, "known_errors": ["Against measurements on small molecules, ωB97M-V missed three of our five marks. Its reaction enthalpies are off by 7 kJ/mol on average (8%) in 27 cases with no transition metal, which passed, and by 20 (24%) in 14 with one, which missed. Its 16 rates of abstraction are off threefold on average, which passed. Its 12 other rates are off twentyfold, and their changes between like cases by 106%, which missed. The worst are its only two of transition metals: Ti(NMe2)4 with NH3 is ten million times too slow, for no known reason, and Fe(CO)4 with H2, which changes spin, 20,000 times too fast. Its 20 activation energies are off by 7 kJ/mol (42%), which missed. In that order CCSD(T), which lacks that Ti case, is off by 6%, 16%, elevenfold, eightfold and 21%. Four more cases have no calculated rate. Nearly all the rates are of silanes and germanes, and none is of Mo, W, Ru, Rh or Ir, nor of an exchange between centres, a silylation, an addition to an oxo or a transfer of O.", "In 47 random cases with a rate, most of them small, a separate search from other random starts gave one over ten times higher in 1 (2%), by 300,000 times, and over ten times lower in 2.", "DFT refines only the potential's lowest saddle for a stage, unless that fails. "], "molecules": {"Ru(cymene)(chd)": {"spin": "singlet", "reacting_bonds": ["C–H 1.10 Å, order 0.97"], "charges_e": ["Ru +0.32", "C -0.12"], "dipole_D": 2.34, "symmetry_number": 1}, "CH3": {"spin": "doublet", "dipole_D": 0.0, "symmetry_number": 6}, "Ru(cyclo[C(CH(CH2)(CH3))CHCHC(CH3)CHCH])(chd)": {"spin": "doublet", "charges_e": ["Ru +0.32"], "dipole_D": 2.44, "symmetry_number": 1}, "CH4": {"spin": "singlet", "reacting_bonds": ["C–H 1.10 Å, order 1.00"], "dipole_D": 0.0, "symmetry_number": 12}}, "reaction_enthalpy_at_298_K_kJ_mol": {"ωB97M-V": -15.4, "PW6B95-D3(BJ)": -19.3, "PBE0-D3(BJ)": -18.1, "r²SCAN-D4": -18.1, "range": "3.9 kJ/mol, 22% of their mean size", "signs": "agree"}, "of_which_zero_point_kJ_mol": 0.2, "reaction_entropy_at_298_K_J_mol_K": 0.2, "ωB97M-V_reaction_free_energy_at_1_bar_kJ_mol": {"100 °C": -15.5, "200 °C": -15.5, "300 °C": -15.4, "400 °C": -15.4}, "paths": [{"whole_spin": "doublet", "tries": 224, "path": "The lowest found. A lower one may exist.", "stages": [{"saddle_between": "the reactants' complex and the products' complex, by descents on the potential, whose saddle is like this one", "imaginary_mode_cm-1": "1799i", "enthalpy_over_the_free_reactants_at_298_K_kJ_mol": {"ωB97M-V": 54.8, "PW6B95-D3(BJ)": 44.4, "PBE0-D3(BJ)": 39.1, "r²SCAN-D4": 38.4, "range": "16.4 kJ/mol, 37% of their mean size", "signs": "agree"}, "of_which_zero_point_kJ_mol": -4.0, "entropy_at_298_K_J_mol_K": -130.9, "parting": ["C–H 1.32 Å, order 0.53"], "forming": ["C–H 1.37 Å, order 0.54"], "charge_on_the_first_reactants_atoms_e": 0.02, "spin_on_them": 0.5, "structure_Å": "Ru 0.00 0.00 0.00; C -3.29 0.74 0.01; H -3.98 1.58 -0.18; H -3.37 0.46 1.07; H -3.61 -0.12 -0.59; C -1.87 1.12 -0.33; C -1.04 1.80 0.63; H -1.45 2.00 1.62; C 0.29 2.18 0.33; H 0.88 2.68 1.10; C 0.88 1.82 -0.91; C 2.32 2.17 -1.25; H 2.62 1.48 -2.06; C 3.28 1.98 -0.08; H 4.32 2.11 -0.41; H 3.17 0.97 0.35; H 3.09 2.71 0.72; C 2.38 3.59 -1.80; H 1.76 3.76 -2.69; H 3.62 3.80 -2.23; H 2.21 4.37 -1.05; C 0.06 1.14 -1.86; H 0.50 0.82 -2.81; C -1.30 0.82 -1.58; H -1.87 0.25 -2.31; C 1.04 -1.13 1.45; H 1.75 -0.66 2.15; C 1.43 -1.55 0.15; H 2.45 -1.42 -0.22; C 0.33 -2.00 -0.66; H 0.55 -2.15 -1.72; C -0.69 -2.97 -0.08; H -0.27 -3.99 -0.05; H -1.56 -3.02 -0.76; C -1.12 -2.51 1.32; H -2.20 -2.30 1.34; H -0.94 -3.30 2.07; C -0.37 -1.24 1.70; H -0.73 -0.76 2.62; C 4.90 3.95 -2.68; H 5.20 2.96 -3.04; H 5.47 4.30 -1.81; H 4.84 4.70 -3.48"}], "lowest_complexes_found": [{"what": "the reactants' complex", "enthalpy_over_the_free_reactants_at_298_K_kJ_mol": {"ωB97M-V": -5.8, "PW6B95-D3(BJ)": -6.2, "PBE0-D3(BJ)": -5.5, "r²SCAN-D4": -4.5, "range": "1.7 kJ/mol, of values near zero", "signs": "agree"}, "entropy_at_298_K_J_mol_K": -101.7, "parting": ["C–H 1.10 Å, order 0.96"], "forming": ["C–H 3.82 Å, order 0.00"], "charge_on_the_first_reactants_atoms_e": 0.0, "spin_on_them": 0.02}]}], "rates": {"°C": [100, 200, 300, 400], "log10_rate_constant_cm3_per_molecule_and_s": {"ωB97M-V": [-19.9, -18.7, -17.8, -17.1], "PW6B95-D3(BJ)": [-18.5, -17.6, -16.9, -16.3], "PBE0-D3(BJ)": [-17.8, -17.0, -16.4, -15.9], "r²SCAN-D4": [-17.7, -16.9, -16.3, -15.9], "range": [2.2, 1.8, 1.5, 1.2]}, "ωB97M-V_log10_chance_per_collision": [-10.7, -9.5, -8.7, -8.0], "ωB97M-V_limited_at_300_°C_by": "a saddle", "ωB97M-V_tunnelling_factor_at_the_highest_saddle": [13.0, 4.3, 2.6, 2.0]}, "run_times": ["search over shapes, conformers and spins, with the learned potential OrbMol-v2, 2 runs (38 to 39 atoms): 225 to 340 s each on 16 vCPUs (AMD EPYC, Intel Xeon).", "ωB97X-D3(BJ) relaxations and vibrations, and single points in four functionals, in PySCF, 2 runs (38 to 39 atoms): 14,735 to 19,474 s each on 16 vCPUs (AMD EPYC).", "search over shapes, conformers and spins, with the learned potential OrbMol-v2, 2 runs (4 to 5 atoms): 9 to 13 s each on 4 vCPUs (AMD EPYC, Intel Xeon).", "ωB97X-D3(BJ) relaxations and vibrations, and single points in four functionals, in PySCF, 2 runs (4 to 5 atoms): 15 to 17 s each on 4 vCPUs (AMD EPYC).", "search for a reaction's path, with the learned potential OrbMol-v2 (43 atoms): 2,421 s on 16 vCPUs (AMD EPYC).", "ωB97X-D3(BJ) saddle search and vibrations, and single points in four functionals, in PySCF (43 atoms): 12,682 s on 16 vCPUs (AMD EPYC).", "ωB97X-D3(BJ) relaxation of a complex, its vibrations, and single points in four functionals, in PySCF (43 atoms): 28,736 s on 16 vCPUs (AMD EPYC).", "search for a reaction's path, with the learned potential OrbMol-v2 (43 atoms): 1,817 s on 32 vCPUs (AMD EPYC)."]}